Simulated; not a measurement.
{"material": "R-3 NiTiO₃(10-11) on Pca2₁ HfO₂(100)", "family": "junctions of semiconductors and insulators", "design": {"substrate": "HfO2 Pca2_1", "film": "NiTiO3", "fit": 1}, "method": "One abrupt interface between two stoichiometric slabs in vacuum, at 0 K, with the film strained to the substrate. Indices are on the axes of each space group's standard setting. Each crystal was relaxed beforehand in r²SCAN+rVV10 in VASP. The learned potential PET-MAD ranked its faces and endings, and with D3 chose the arrangement, and but for magnetic metals and some other magnets set the film's thinning and inner displacements and each slab's far face, which DFT holds as they are. r²SCAN+rVV10 in our DFT code (PAW, 480 eV, dipole correction) relaxed up to 6 Å on each side of the interface, and the same atoms of each slab alone, for up to three pairs of endings. The values are those of the pair with the highest work of separation less the cost of its two cuts, which is the potential's less what the bare slabs gain in DFT. Band edges are those of the unstrained bulk crystals in HSE06, plus any spin–orbit shift from r²SCAN in VASP, lined up by the atoms' potentials in each slab's middle, and followed to the interface along any field there.", "check_against_measurements": {"summary": "The valence offsets were compared with published measurements on 103 pairs, whatever face was measured, and the conduction offsets on 40, many of them derived from measured gaps. They were 0.91 and 0.93 eV off (root mean square). Half of the valence offsets were within 0.38 eV, but 19 missed by over 1 eV, and the worst by 3.9 eV. Sorted afterwards, those with a face that is said to be made neutral by a partly filled plane, or with a warning of a field, did no better than predicting no change, and those with a gap of over 6 eV were about 1.2 eV off. The work and the dipole are unchecked. About a fifth of the library was added after this comparison: most of its magnets, ordered alloys and semimetals, every crystal of over 24 atoms, and those with Pr, Nd or a noble gas.", "properties": {"valence offset": {"bar": "missed, with a mean error in a change of 0.92 eV, against a bar of 0.35 and 1.76 for predicting no change", "least_change_taken_as_resolved": "0.95 eV"}, "conduction offset": {"bar": "missed, with a mean error in a change of 0.70 eV, against a bar of 0.35 and 1.42 for predicting no change", "least_change_taken_as_resolved": "0.95 eV"}}}, "known_limit": "Our DFT code often warns that a k-mesh, which is shifted off Γ, lacks the crystal's symmetry. For 107 bulk crystals with that warning, the HSE06 gaps were within 0.1 eV of VASP's. Its effect on the slabs is untested.", "warnings": ["HSE06 can miss a magnet's gap by over 1 eV. It makes those of iron(III)'s and chromium(III)'s oxides too wide, and those of manganese(II)'s compounds too narrow.", "Nothing tests how far the two crystals would react in time, or whether this interface could be grown. Other faces, endings or oxygen contents can give very different values."], "caution": "Some of these results are doubtful; see the notes after them.", "substrate": {"formula": "HfO2", "space_group": "Pca2_1", "lattice_lengths_A": [5.223, 5.015, 5.037], "face": "(100)", "cells_in_the_ending": 1, "outer_planes_before_relaxing": "O, O at 0.5 Å, Hf at 1.1 Å, Hf at 1.4 Å (the cut goes through a plane of O₂, and leaves it partly filled, with O)", "on_the_relaxed_bare_face": "each element's outermost atom lies at a depth of 0.0 Å for O and 0.9 Å for Hf", "hse06_gap_eV": 6.04, "r2scan_rvv10_gap_without_spin_orbit_coupling_eV": 4.95, "spin_orbit_coupling_included": true, "bare_ionisation_energy_eV": 8.8, "bare_electron_affinity_eV": 2.75}, "film": {"formula": "NiTiO3", "space_group": "R-3", "lattice_lengths_A": [5.018, 5.018, 13.658], "face": "(10-11)", "cells_in_the_ending": 1, "outer_planes_before_relaxing": "O₂, Ni₂ at 0.4 Å, O₂ at 0.8 Å, Ti₂ at 1.2 Å", "on_the_relaxed_bare_face": "each element's outermost atom lies at a depth of 0.0 Å for O, 0.5 Å for Ni and 1.1 Å for Ti", "note": "The lattice lengths are the unstrained crystal's, and the bare levels the strained film's.", "hse06_gap_eV": 4.17, "r2scan_rvv10_gap_without_spin_orbit_coupling_eV": 2.34, "spin_orbit_coupling_included": false, "bare_ionisation_energy_eV": 7.29, "bare_electron_affinity_eV": 3.12}, "fit": "1 cell of NiTiO₃(10-11) on 2 of HfO₂(100), with [1-210] along [001], in 50.5 Å² and 184 atoms; the film is strained by +5.0% and +0.4% in the plane and −1.1% along its normal", "values": {"valence_offset_eV": 0.33, "conduction_offset_eV": -1.54, "work_of_separation_J_per_m2": 1.94, "shortest_distance_across_A": 1.93, "interface_dipole_eV": -1.18, "alignment": "straddling (type I), with the lower conduction edge in NiTiO₃ and the higher valence edge in NiTiO₃"}, "standard_errors": {}, "definitions": {"valence_offset_eV": "The film's valence edge less the substrate's.", "conduction_offset_eV": "The film's conduction edge less the substrate's.", "work_of_separation_J_per_m2": "The energy to part the interface into two relaxed slabs, with the film still strained.", "shortest_distance_across_A": "The shortest distance between an atom of the substrate and one of the film.", "interface_dipole_eV": "How far joining raises the film's levels against the substrate's, from where a common vacuum level puts them."}, "search": ["the learned potential PET-MAD, with D3's dispersion, relaxed 32 placings, and has a work of separation of 1.92 J/m² for this one", "HfO₂ ends, before relaxing and in one cell of its face, in O, O at 0.5 Å, Hf at 1.1 Å, Hf at 1.4 Å (the cut goes through a plane of O₂, and leaves it partly filled, with O)", "NiTiO₃ ends, before relaxing and in one cell of its face, in O₂, Ni₂ at 0.4 Å, O₂ at 0.8 Å, Ti₂ at 1.2 Å", "the potential has no spin, and was given Mg in place of Ni"], "other_endings": [], "bonding": "shortest distance across 1.93 Å (Ni–O, the film's atom first); contacts within 1.17 times their covalent radii and 0.7 Å of both atoms' shortest: Ni–O 7.9 per nm² at 1.93–2.04 Å, O–Hf 7.9 per nm² at 2.10–2.29 Å, Ti–O 4.0 per nm² at 2.14–2.59 Å", "magnetism": ["bulk NiTiO₃ is antiferromagnetic, with 1.6 µB on Ni, which came lowest from 8 collinear starts in VASP's r²SCAN before it was relaxed, by 3 meV for each magnetic atom; longer and non-collinear orders weren't tried, and the real crystal's may differ", "in our DFT code's spheres, which differ from VASP's, its magnetic atoms nearest the interface have 1.6 µB on Ni, against 1.5 µB on Ni at the bare face; inside the slab they have 1.6 µB on Ni", "NiTiO₃'s cells are counted as magnetic ones, and its slab's moments needn't cancel", "with spins started as in the bulk, the joined cell has 0.0 µB, and its parts 0.0"], "moments_of_the_structures_atoms_bohr_magnetons": [0.0, 0.0, -0.0, -0.0, 0.0, -0.0, 0.0, 0.0, -0.0, 0.0, 0.0, -0.0, -0.0, -0.0, 0.0, 0.0, -0.0, -0.0, -0.0, -0.0, -0.0, -0.0, 0.0, 0.0, 0.0, -0.0, -0.0, -0.0, 0.0, -0.0, 0.0, -0.0, 0.0, 0.0, 0.0, 0.0, 0.0, -0.0, 0.0, -0.0, 0.06, -0.05, 0.0, 0.0, -0.0, 0.0, -0.0, 0.0, -0.0, 0.0, -0.0, 0.0, 0.0, 0.0, -0.0, -0.0, 0.0, -0.0, -0.0, 0.0, 0.0, -0.0, 0.0, -0.0, -0.0, -0.0, 0.0, 0.0, -0.0, 0.0, -0.0, -0.0, 0.0, 0.0, -0.0, -0.0, -0.0, 0.0, 0.0, 0.0, -0.0, -0.0, -0.06, 0.06, -0.05, 0.05, 1.57, -1.57, -0.03, 0.03, -0.02, 0.02, -0.1, 0.1, -0.1, 0.1, -0.03, 0.03, -0.07, 0.07, 1.64, -1.64, -0.07, 0.07, -0.07, 0.07, 1.64, -1.64, -0.07, 0.07, -0.04, 0.04, -0.07, 0.07, -0.07, 0.07, -0.03, 0.03, -0.07, 0.07, 1.63, -1.63, -0.07, 0.07, -0.07, 0.07, 1.63, -1.63, -0.07, 0.07, -0.04, 0.04, -0.07, 0.07, -0.07, 0.07, -0.04, 0.04, -0.07, 0.07, 1.63, -1.63, -0.06, 0.07, -0.07, 0.07, 1.63, -1.63, -0.07, 0.08, -0.04, 0.04, -0.08, 0.06, -0.06, 0.07, -0.03, 0.04, -0.08, 0.06, 1.62, -1.64, -0.05, 0.06, -0.08, 0.07, 1.62, -1.63, -0.07, 0.08, -0.03, 0.02, -0.07, 0.06, -0.08, 0.04, -0.02, 0.02, -0.02, 0.05, 1.57, -1.58, -0.04, 0.05], "structure": {"cell_A": [[0.0, 5.037, 0.0], [-10.029, 0.0, 0.0], [0.0, 0.0, 51.84]], "symbols": "O O Hf Hf O O O O Hf Hf O O O O Hf Hf O O O O Hf Hf O O O O Hf Hf O O O O Hf Hf O O O O Hf Hf O O O O Hf Hf O O O O Hf Hf O O O O Hf Hf O O O O Hf Hf O O O O Hf Hf O O O O Hf Hf O O O O Hf Hf O O O O Ni Ni O O Ti Ti O O O O Ti Ti O O Ni Ni O O O O Ni Ni O O Ti Ti O O O O Ti Ti O O Ni Ni O O O O Ni Ni O O Ti Ti O O O O Ti Ti O O Ni Ni O O O O Ni Ni O O Ti Ti O O O O Ti Ti O O Ni Ni O O O O Ni Ni O O Ti Ti O O O O Ti Ti O O Ni Ni O O", "substrate_atoms": 84, "positions_from_the_learned_potential_A": [[-10.01, 3.82, 6.57], [-2.55, 1.13, 6.76], [-3.81, 2.53, 7.5], [-1.22, 4.99, 7.69], [-2.29, 3.43, 8.37], [-4.93, 1.29, 8.62], [-4.91, 3.79, 9.16], [-2.28, 0.84, 9.5], [-1.2, 2.52, 10.09], [-3.84, 5.01, 10.42], [-2.84, 3.27, 10.99], [-0.18, 1.26, 11.41], [-0.19, 3.77, 11.72], [-2.87, 0.69, 12.21], [-3.85, 2.52, 12.72], [-1.17, 0.0, 13.07], [-2.15, 3.21, 13.58], [-4.81, 1.26, 14.12], [-4.81, 3.78, 14.28], [-2.15, 0.69, 14.82], [-1.17, 2.52, 15.34], [-3.85, 0.0, 15.68], [-2.87, 3.21, 16.19], [-0.2, 1.26, 16.73], [-0.2, 3.78, 16.89], [-2.87, 0.69, 17.43], [-3.85, 2.52, 17.95], [-1.17, 0.0, 18.29], [-2.15, 3.21, 18.81], [-4.82, 1.24, 19.31], [-4.83, 3.75, 19.55], [-2.15, 0.71, 20.05], [-1.12, 2.51, 20.57], [-3.81, 4.99, 20.87], [-2.81, 3.21, 21.47], [-0.05, 1.36, 21.82], [-0.21, 3.81, 22.28], [-2.85, 0.62, 22.7], [-3.82, 2.39, 23.12], [-1.34, 4.73, 23.73], [-2.4, 3.06, 24.28], [-5.18, 1.59, 24.47], [-5.0, 3.82, 6.57], [-7.57, 1.13, 6.76], [-8.83, 2.53, 7.5], [-6.24, 4.99, 7.69], [-7.31, 3.43, 8.37], [-9.95, 1.29, 8.62], [-9.92, 3.79, 9.16], [-7.29, 0.84, 9.5], [-6.21, 2.52, 10.09], [-8.85, 5.01, 10.42], [-7.85, 3.27, 10.99], [-5.2, 1.26, 11.41], [-5.21, 3.77, 11.72], [-7.88, 0.69, 12.21], [-8.86, 2.52, 12.72], [-6.18, 0.0, 13.07], [-7.16, 3.21, 13.58], [-9.83, 1.26, 14.12], [-9.83, 3.78, 14.28], [-7.16, 0.69, 14.82], [-6.18, 2.52, 15.34], [-8.86, 0.0, 15.68], [-7.88, 3.21, 16.19], [-5.22, 1.26, 16.73], [-5.22, 3.78, 16.89], [-7.88, 0.69, 17.43], [-8.86, 2.52, 17.95], [-6.18, 0.0, 18.29], [-7.16, 3.21, 18.81], [-9.85, 1.27, 19.29], [-9.81, 3.8, 19.57], [-7.21, 0.74, 20.04], [-6.23, 2.5, 20.59], [-8.85, 0.01, 20.96], [-7.8, 3.34, 21.56], [-5.16, 1.19, 21.85], [-5.19, 3.72, 22.22], [-7.77, 0.9, 22.74], [-8.94, 2.46, 23.33], [-6.17, 5.0, 23.47], [-7.44, 3.62, 24.29], [-0.07, 1.05, 24.35], [-1.14, 1.81, 45.27], [-6.16, 4.32, 45.27], [-5.26, 0.97, 44.78], [-0.25, 3.49, 44.78], [-8.76, 4.88, 44.42], [-3.75, 2.36, 44.42], [-2.22, 1.14, 44.09], [-7.24, 3.65, 44.08], [-1.66, 4.38, 43.78], [-6.67, 1.86, 43.78], [-9.15, 2.62, 43.38], [-4.14, 0.11, 43.38], [-8.42, 1.0, 42.99], [-3.4, 3.52, 42.99], [-1.9, 2.04, 42.54], [-6.92, 4.56, 42.54], [-5.55, 1.02, 42.02], [-0.53, 3.54, 42.02], [-9.65, 0.31, 41.73], [-4.64, 2.83, 41.73], [-2.44, 4.24, 41.2], [-7.46, 1.72, 41.2], [-6.53, 3.53, 40.84], [-1.51, 1.01, 40.84], [-0.09, 2.53, 40.34], [-5.1, 0.01, 40.34], [-3.67, 3.52, 40.01], [-8.69, 1.0, 40.01], [-2.97, 1.87, 39.61], [-7.99, 4.39, 39.61], [-0.44, 0.13, 39.2], [-5.46, 2.65, 39.2], [-9.77, 3.52, 38.8], [-4.76, 1.0, 38.8], [-3.34, 4.53, 38.44], [-8.36, 2.01, 38.44], [-6.92, 3.47, 37.98], [-1.91, 0.95, 37.98], [-1.01, 2.79, 37.63], [-6.02, 0.27, 37.63], [-3.79, 1.73, 37.08], [-8.8, 4.25, 37.08], [-7.91, 1.05, 36.73], [-2.89, 3.57, 36.73], [-1.45, 5.03, 36.27], [-6.47, 2.51, 36.27], [-5.06, 1.0, 35.91], [-0.04, 3.52, 35.91], [-4.35, 4.39, 35.52], [-9.37, 1.87, 35.52], [-1.83, 2.65, 35.1], [-6.84, 0.13, 35.1], [-1.12, 1.0, 34.7], [-6.14, 3.52, 34.7], [-4.73, 2.01, 34.34], [-9.74, 4.53, 34.34], [-8.3, 0.95, 33.89], [-3.29, 3.47, 33.89], [-2.39, 0.27, 33.53], [-7.41, 2.79, 33.53], [-5.17, 4.25, 32.98], [-0.16, 1.73, 32.98], [-9.29, 3.57, 32.63], [-4.28, 1.05, 32.63], [-2.84, 2.51, 32.18], [-7.85, 5.03, 32.18], [-6.44, 3.52, 31.81], [-1.43, 1.0, 31.81], [-5.74, 1.87, 31.42], [-0.72, 4.39, 31.42], [-3.21, 0.13, 31.0], [-8.22, 2.65, 31.0], [-2.42, 3.55, 30.67], [-7.51, 1.0, 30.62], [-6.08, 4.46, 30.23], [-1.06, 1.98, 30.28], [-9.67, 3.48, 29.71], [-4.69, 0.87, 29.65], [-3.75, 2.68, 29.5], [-8.79, 0.28, 29.5], [-6.58, 1.61, 28.88], [-1.7, 4.24, 28.93], [-0.69, 0.95, 28.51], [-5.81, 3.43, 28.49], [-4.26, 4.84, 27.8], [-9.24, 2.51, 28.0], [-7.91, 0.92, 27.68], [-3.04, 3.26, 27.91], [-7.09, 4.28, 27.15], [-1.84, 2.09, 27.35], [-4.59, 2.35, 26.95], [-9.54, 0.03, 27.1], [-4.19, 0.63, 26.06], [-8.79, 3.53, 26.49], [-7.63, 1.84, 26.16], [-2.54, 0.44, 25.45], [-1.28, 2.02, 25.52], [-6.08, 2.92, 25.65], [-4.95, 4.32, 25.03], [-9.96, 3.43, 25.03]], "relaxed_positions_A": [[-10.01, 3.82, 6.57], [-2.55, 1.13, 6.76], [-3.81, 2.53, 7.5], [-1.22, 4.99, 7.69], [-2.29, 3.43, 8.37], [-4.93, 1.29, 8.62], [-4.91, 3.79, 9.16], [-2.28, 0.84, 9.5], [-1.2, 2.52, 10.09], [-3.84, 5.01, 10.42], [-2.84, 3.27, 10.99], [-0.18, 1.26, 11.41], [-0.19, 3.77, 11.72], [-2.87, 0.69, 12.21], [-3.85, 2.52, 12.72], [-1.17, 0.0, 13.07], [-2.15, 3.21, 13.58], [-4.81, 1.26, 14.12], [-4.81, 3.78, 14.28], [-2.15, 0.69, 14.82], [-1.17, 2.52, 15.34], [-3.85, 0.0, 15.68], [-2.87, 3.21, 16.19], [-0.2, 1.26, 16.73], [-0.2, 3.78, 16.89], [-2.87, 0.69, 17.43], [-3.85, 2.52, 17.95], [-1.17, 0.0, 18.29], [-2.15, 3.21, 18.81], [-4.81, 1.24, 19.31], [-4.83, 3.75, 19.56], [-2.14, 0.7, 20.07], [-1.12, 2.52, 20.57], [-3.81, 4.98, 20.88], [-2.82, 3.19, 21.48], [-0.02, 1.4, 21.8], [-0.23, 3.84, 22.3], [-2.86, 0.58, 22.74], [-3.83, 2.38, 23.13], [-1.37, 4.69, 23.8], [-2.38, 2.96, 24.32], [-5.2, 1.61, 24.47], [-5.0, 3.82, 6.57], [-7.57, 1.13, 6.76], [-8.83, 2.53, 7.5], [-6.24, 4.99, 7.69], [-7.31, 3.43, 8.37], [-9.95, 1.29, 8.62], [-9.92, 3.79, 9.16], [-7.29, 0.84, 9.5], [-6.21, 2.52, 10.09], [-8.85, 5.01, 10.42], [-7.85, 3.27, 10.99], [-5.2, 1.26, 11.41], [-5.21, 3.77, 11.72], [-7.88, 0.69, 12.21], [-8.86, 2.52, 12.72], [-6.18, 0.0, 13.07], [-7.16, 3.21, 13.58], [-9.83, 1.26, 14.12], [-9.83, 3.78, 14.28], [-7.16, 0.69, 14.82], [-6.18, 2.52, 15.34], [-8.86, 0.0, 15.68], [-7.88, 3.21, 16.19], [-5.22, 1.26, 16.73], [-5.22, 3.78, 16.89], [-7.88, 0.69, 17.43], [-8.86, 2.52, 17.95], [-6.18, 0.0, 18.29], [-7.16, 3.21, 18.81], [-9.85, 1.27, 19.28], [-9.81, 3.8, 19.57], [-7.2, 0.73, 20.05], [-6.23, 2.5, 20.6], [-8.85, 0.02, 20.97], [-7.81, 3.34, 21.56], [-5.15, 1.19, 21.85], [-5.2, 3.72, 22.23], [-7.76, 0.9, 22.74], [-8.94, 2.47, 23.31], [-6.17, 5.01, 23.48], [-7.46, 3.65, 24.29], [-0.05, 1.03, 24.31], [-1.15, 1.81, 45.2], [-6.16, 4.33, 45.2], [-5.26, 0.98, 44.71], [-0.25, 3.5, 44.71], [-8.76, 4.89, 44.35], [-3.75, 2.37, 44.35], [-2.23, 1.14, 44.02], [-7.24, 3.66, 44.02], [-1.66, 4.38, 43.71], [-6.68, 1.86, 43.71], [-9.16, 2.63, 43.31], [-4.14, 0.11, 43.31], [-8.42, 1.01, 42.92], [-3.41, 3.53, 42.92], [-1.9, 2.04, 42.47], [-6.92, 4.56, 42.47], [-5.55, 1.03, 41.95], [-0.54, 3.54, 41.95], [-9.65, 0.32, 41.67], [-4.64, 2.84, 41.67], [-2.44, 4.24, 41.13], [-7.46, 1.72, 41.13], [-6.53, 3.54, 40.77], [-1.51, 1.02, 40.77], [-0.09, 2.53, 40.27], [-5.1, 0.01, 40.27], [-3.68, 3.53, 39.94], [-8.69, 1.01, 39.94], [-2.97, 1.87, 39.54], [-7.99, 4.39, 39.54], [-0.44, 0.14, 39.13], [-5.46, 2.66, 39.13], [-9.77, 3.52, 38.73], [-4.76, 1.01, 38.73], [-3.35, 4.53, 38.37], [-8.36, 2.02, 38.37], [-6.92, 3.47, 37.91], [-1.91, 0.95, 37.91], [-1.01, 2.8, 37.56], [-6.03, 0.28, 37.56], [-3.79, 1.73, 37.01], [-8.81, 4.25, 37.01], [-7.91, 1.06, 36.66], [-2.89, 3.58, 36.66], [-1.45, 5.04, 36.2], [-6.47, 2.52, 36.2], [-5.06, 1.01, 35.84], [-0.04, 3.53, 35.84], [-4.36, 4.39, 35.45], [-9.37, 1.87, 35.45], [-1.83, 2.66, 35.03], [-6.84, 0.14, 35.03], [-1.13, 1.01, 34.63], [-6.14, 3.52, 34.63], [-4.73, 2.02, 34.27], [-9.74, 4.53, 34.27], [-8.31, 0.95, 33.82], [-3.29, 3.47, 33.82], [-2.39, 0.28, 33.47], [-7.41, 2.8, 33.47], [-5.17, 4.25, 32.91], [-0.16, 1.73, 32.91], [-9.29, 3.58, 32.56], [-4.28, 1.06, 32.56], [-2.84, 2.52, 32.11], [-7.85, 5.04, 32.11], [-6.44, 3.53, 31.74], [-1.43, 1.01, 31.74], [-5.74, 1.87, 31.35], [-0.72, 4.39, 31.35], [-3.21, 0.14, 30.93], [-8.23, 2.66, 30.93], [-2.43, 3.56, 30.59], [-7.52, 1.01, 30.55], [-6.08, 4.46, 30.15], [-1.06, 1.99, 30.2], [-9.75, 3.5, 29.71], [-4.76, 0.91, 29.68], [-3.74, 2.68, 29.43], [-8.79, 0.24, 29.45], [-6.56, 1.64, 28.84], [-1.67, 4.26, 28.86], [-0.58, 0.98, 28.49], [-5.69, 3.43, 28.43], [-4.3, 4.89, 27.82], [-9.24, 2.52, 28.03], [-7.89, 0.91, 27.65], [-3.0, 3.29, 27.84], [-7.09, 4.27, 27.16], [-1.86, 2.04, 27.37], [-4.57, 2.4, 26.9], [-9.55, 0.06, 27.03], [-4.2, 0.65, 26.1], [-8.81, 3.51, 26.5], [-7.66, 1.83, 26.12], [-2.51, 0.35, 25.54], [-1.22, 1.9, 25.56], [-6.12, 2.96, 25.67], [-4.94, 4.33, 25.04], [-9.98, 3.4, 25.03]], "largest_force_eV_per_A": 0.068}, "notes_on_the_results": {"warnings": ["HfO₂'s bare levels, and so the dipole, are those of its partly filled plane, and may be far from a real surface's. So may the line-up, where the crystals hardly bond."]}, "run_times": ["structure search with the learned potential PET-MAD and D3 (184 atoms): 1,052 s on 16 vCPUs (AMD EPYC).", "r²SCAN+rVV10 potentials and edges of a bulk crystal in our DFT code, 2 runs (12 to 20 atoms): 10 to 50 s each on 16 vCPUs (Intel Xeon).", "HSE06 band edges of a bulk crystal in our DFT code (12 atoms): 11 s on 16 vCPUs (AMD EPYC).", "HSE06 band edges of a bulk crystal in our DFT code (20 atoms): 26 s on 60 vCPUs (Intel Xeon).", "r²SCAN+rVV10 relaxation of a slab in our DFT code, 3 runs (84 to 184 atoms): 131 to 1,723 s each on 16 vCPUs (Intel Xeon).", "r²SCAN+rVV10 single point of a slab in our DFT code, 3 runs (84 to 184 atoms): 100 to 876 s each on 16 vCPUs (Intel Xeon)."]}